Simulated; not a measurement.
{"material": "I4/m CsAgO(110) on Pna2₁ ZnGeN₂(010)", "family": "junctions of semiconductors and insulators", "design": {"substrate": "ZnGeN2", "film": "CsAgO", "fit": 1}, "method": "One abrupt interface between two stoichiometric slabs in vacuum, at 0 K, with the film strained to the substrate. Indices are on the axes of each space group's standard setting. Each crystal was relaxed beforehand in r²SCAN+rVV10 in VASP. The learned potential PET-MAD ranked its faces and endings, and with D3 chose the arrangement, and but for magnetic metals and some other magnets set the film's thinning and inner displacements and each slab's far face, which DFT holds as they are. r²SCAN+rVV10 in our DFT code (PAW, 480 eV, dipole correction) relaxed up to 6 Å on each side of the interface, and the same atoms of each slab alone, for up to three pairs of endings. The values are those of the pair with the highest work of separation less the cost of its two cuts, which is the potential's less what the bare slabs gain in DFT. Band edges are those of the unstrained bulk crystals in HSE06, plus any spin–orbit shift from r²SCAN in VASP, lined up by the atoms' potentials in each slab's middle, and followed to the interface along any field there.", "check_against_measurements": {"summary": "The valence offsets were compared with published measurements on 103 pairs, whatever face was measured, and the conduction offsets on 40, many of them derived from measured gaps. They were 0.91 and 0.93 eV off (root mean square). Half of the valence offsets were within 0.38 eV, but 19 missed by over 1 eV, and the worst by 3.9 eV. Sorted afterwards, those with a face that is said to be made neutral by a partly filled plane, or with a warning of a field, did no better than predicting no change, and those with a gap of over 6 eV were about 1.2 eV off. The work and the dipole are unchecked. About a fifth of the library was added after this comparison: most of its magnets, ordered alloys and semimetals, every crystal of over 24 atoms, and those with Pr, Nd or a noble gas.", "properties": {"valence offset": {"bar": "missed, with a mean error in a change of 0.92 eV, against a bar of 0.35 and 1.76 for predicting no change", "least_change_taken_as_resolved": "0.95 eV"}, "conduction offset": {"bar": "missed, with a mean error in a change of 0.70 eV, against a bar of 0.35 and 1.42 for predicting no change", "least_change_taken_as_resolved": "0.95 eV"}}}, "known_limit": "Our DFT code often warns that a k-mesh, which is shifted off Γ, lacks the crystal's symmetry. For 107 bulk crystals with that warning, the HSE06 gaps were within 0.1 eV of VASP's. Its effect on the slabs is untested.", "warnings": ["Nothing tests how far the two crystals would react in time, or whether this interface could be grown. Other faces, endings or oxygen contents can give very different values."], "caution": "Some of these results are doubtful; see the notes after them.", "substrate": {"formula": "ZnGeN2", "space_group": "Pna2_1", "lattice_lengths_A": [5.439, 6.42, 5.182], "face": "(010)", "cells_in_the_ending": 1, "outer_planes_before_relaxing": "ZnGeN₂, ZnGeN₂ at 1.7 Å", "on_the_relaxed_bare_face": "each element's outermost atom lies at a depth of 0.0 Å for N, 0.3 Å for Zn and 0.4 Å for Ge", "hse06_gap_eV": 3.26, "r2scan_rvv10_gap_without_spin_orbit_coupling_eV": 2.27, "spin_orbit_coupling_included": true, "bare_ionisation_energy_eV": 6.92, "bare_electron_affinity_eV": 3.66}, "film": {"formula": "CsAgO", "space_group": "I4/m", "lattice_lengths_A": [10.12, 10.12, 6.149], "face": "(110)", "cells_in_the_ending": 1, "outer_planes_before_relaxing": "Cs₂AgO₂, Ag₂ at 2.2 Å", "on_the_relaxed_bare_face": "each element's outermost atom lies at a depth of 0.0 Å for Cs, 0.4 Å for Ag and 0.4 Å for O", "note": "The lattice lengths are the unstrained crystal's, and the bare levels the strained film's.", "hse06_gap_eV": 2.73, "r2scan_rvv10_gap_without_spin_orbit_coupling_eV": 1.8, "spin_orbit_coupling_included": true, "bare_ionisation_energy_eV": 3.66, "bare_electron_affinity_eV": 0.93}, "fit": "2 cells of CsAgO(110) on 3 of ZnGeN₂(010), with [1-11] along [101], in 84.6 Å² and 216 atoms; the film is strained by +0.4% and −4.3% in the plane and +1.7% along its normal", "values": {"valence_offset_eV": 0.4, "conduction_offset_eV": -0.13, "work_of_separation_J_per_m2": 0.73, "shortest_distance_across_A": 1.76, "interface_dipole_eV": -2.86, "alignment": "between types I and II, as the two conduction edges are nearly level"}, "standard_errors": {}, "definitions": {"valence_offset_eV": "The film's valence edge less the substrate's.", "conduction_offset_eV": "The film's conduction edge less the substrate's.", "work_of_separation_J_per_m2": "The energy to part the interface into two relaxed slabs, with the film still strained.", "shortest_distance_across_A": "The shortest distance between an atom of the substrate and one of the film.", "interface_dipole_eV": "How far joining raises the film's levels against the substrate's, from where a common vacuum level puts them."}, "search": ["the learned potential PET-MAD, with D3's dispersion, relaxed 32 placings of 2 pairs of endings, and has a work of separation of 0.75 J/m² for this one", "ZnGeN₂ ends, before relaxing and in one cell of its face, in ZnGeN₂, ZnGeN₂ at 1.7 Å", "CsAgO ends, before relaxing and in one cell of its face, in Cs₂AgO₂, Ag₂ at 2.2 Å"], "other_endings": ["in the same DFT with ZnGeN₂ ending in another arrangement of the same planes, which ranks 0.23 J/m² behind: valence offset +1.26 eV, conduction offset +0.73 eV, dipole −2.05 eV and work of separation 0.46 J/m², with a bare ionisation energy of 6.96 eV for ZnGeN₂ and Ag–Ge nearest across (its joined cell's furthest atom, of Ge, moved 0.41 Å)"], "bonding": "shortest distance across 1.76 Å (O–Ge, the film's atom first); contacts within 1.17 times their covalent radii and 0.7 Å of both atoms' shortest: O–Ge 1.2 per nm² at 1.76 Å, Ag–N 1.2 per nm² at 2.07 Å, Ag–Ge 1.2 per nm² at 2.84 Å, Cs–N 8.3 per nm² at 3.05–3.62 Å, Cs–Zn 4.7 per nm² at 3.22–3.84 Å, Cs–Ge 1.2 per nm² at 3.54 Å", "structure": {"cell_A": [[5.182, 5.439, 0.0], [-10.364, 5.439, 0.0], [0.0, 0.0, 53.76]], "symbols": "N Zn Ge N N Ge Zn N N Zn Ge N N Ge Zn N N Zn Ge N N Ge Zn N N Zn Ge N N Ge Zn N N Zn Ge N N Ge Zn N N Zn Ge N N Ge Zn N N Zn Ge N N Ge Zn N N Zn Ge N N Ge Zn N N Zn Ge N N Ge Zn N N Zn Ge N N Ge Zn N N Zn Ge N N Ge Zn N N Zn Ge N N Ge Zn N N Zn Ge N N Ge Zn N N Zn Ge N N Ge Zn N N Zn Ge N N Ge Zn N N Zn Ge N N Ge Zn N N Zn Ge N N Ge Zn N N Zn Ge N N Ge Zn N Cs Cs O Ag O Ag Ag O Ag O Cs Cs Cs Cs O Ag O Ag Ag O Ag O Cs Cs Cs Cs O Ag O Ag Ag O Ag O Cs Cs Cs Cs O Ag O Ag Ag O Ag O Cs Cs Cs Cs O Ag O Ag Ag O Ag O Cs Cs Cs Cs O Ag O Ag Ag O Ag O Cs Cs", "substrate_atoms": 144, "positions_from_the_learned_potential_A": [[-4.48, 8.48, 7.01], [-5.3, 10.18, 7.33], [-2.81, 8.73, 7.42], [-7.2, 4.91, 7.27], [-2.01, 7.62, 8.64], [-2.6, 5.86, 8.74], [-5.19, 7.66, 8.69], [-4.46, 5.79, 8.85], [-7.05, 5.09, 10.27], [-2.6, 8.63, 10.4], [-5.19, 5.02, 10.38], [-4.63, 8.68, 10.45], [-4.62, 5.97, 11.87], [-0.0, 7.74, 11.97], [-2.59, 5.89, 11.97], [-1.86, 7.8, 12.06], [-4.45, 8.52, 13.48], [-5.18, 10.43, 13.57], [-2.59, 8.58, 13.58], [-7.21, 4.91, 13.67], [-2.03, 7.63, 15.08], [-2.59, 5.86, 15.18], [-5.18, 7.71, 15.18], [-4.45, 5.8, 15.27], [-7.04, 5.08, 16.69], [-2.59, 8.61, 16.78], [-5.18, 5.02, 16.79], [-4.62, 8.69, 16.88], [-4.62, 5.97, 18.29], [-0.0, 7.74, 18.39], [-2.59, 5.89, 18.39], [-1.86, 7.8, 18.48], [-4.45, 8.52, 19.9], [-5.17, 10.42, 19.99], [-2.59, 8.58, 19.99], [-7.21, 4.91, 20.08], [-2.04, 7.65, 21.51], [-2.6, 5.87, 21.54], [-5.18, 7.73, 21.62], [-4.46, 5.82, 21.67], [-7.05, 5.11, 23.11], [-2.59, 8.68, 23.27], [-5.19, 5.05, 23.2], [-4.6, 8.72, 23.4], [-4.59, 5.96, 24.69], [-0.1, 7.59, 24.52], [-2.71, 6.2, 24.46], [-1.8, 7.82, 24.9], [0.71, 3.04, 7.01], [-0.12, 4.74, 7.33], [2.37, 3.3, 7.42], [3.16, 4.91, 7.27], [-7.19, 7.62, 8.64], [-7.78, 5.86, 8.74], [-0.0, 2.22, 8.69], [-9.64, 5.79, 8.85], [3.31, 5.09, 10.27], [2.59, 3.19, 10.4], [-5.19, 10.46, 10.38], [0.55, 3.24, 10.45], [-9.8, 5.97, 11.87], [-5.18, 7.74, 11.97], [-7.77, 5.89, 11.97], [-7.04, 7.8, 12.06], [0.73, 3.08, 13.48], [0.0, 4.99, 13.57], [2.59, 3.14, 13.58], [3.15, 4.91, 13.67], [-7.21, 7.63, 15.08], [-7.77, 5.86, 15.18], [0.0, 2.27, 15.18], [-9.63, 5.8, 15.27], [3.32, 5.08, 16.69], [2.6, 3.17, 16.78], [-5.18, 10.46, 16.79], [0.56, 3.25, 16.88], [-9.8, 5.97, 18.29], [-5.18, 7.74, 18.39], [-7.77, 5.89, 18.39], [-7.04, 7.8, 18.48], [0.73, 3.08, 19.9], [0.0, 4.97, 19.97], [2.59, 3.13, 19.99], [3.16, 4.9, 20.05], [-7.22, 7.64, 21.5], [-7.77, 5.87, 21.57], [0.01, 2.25, 21.65], [-9.63, 5.78, 21.71], [3.34, 5.06, 23.04], [2.56, 3.2, 23.24], [-5.18, 10.49, 23.27], [0.53, 3.21, 23.42], [0.52, 0.56, 24.76], [-5.34, 7.65, 24.75], [-7.94, 6.2, 24.54], [-7.08, 7.85, 24.88], [-4.48, 3.04, 7.01], [-5.3, 4.74, 7.33], [-2.81, 3.3, 7.42], [-2.02, 4.91, 7.27], [-2.01, 2.18, 8.64], [2.58, 5.86, 8.74], [-0.0, 7.66, 8.69], [0.72, 5.79, 8.85], [-1.87, 5.09, 10.27], [-2.6, 3.19, 10.4], [-0.01, 5.02, 10.38], [-4.63, 3.24, 10.45], [0.56, 5.97, 11.87], [-0.0, 2.3, 11.97], [2.6, 5.89, 11.97], [-1.86, 2.36, 12.06], [-4.45, 3.08, 13.48], [-5.18, 4.99, 13.57], [-2.59, 3.14, 13.58], [-2.03, 4.91, 13.67], [-2.03, 2.19, 15.08], [2.59, 5.86, 15.18], [0.0, 7.71, 15.18], [0.73, 5.8, 15.27], [-1.86, 5.08, 16.69], [-2.59, 3.17, 16.78], [-0.0, 5.02, 16.79], [-4.62, 3.25, 16.88], [0.56, 5.97, 18.29], [-0.0, 2.3, 18.39], [2.6, 5.89, 18.39], [-1.86, 2.36, 18.48], [-4.45, 3.08, 19.9], [-5.18, 4.99, 19.98], [-2.59, 3.13, 19.99], [-2.03, 4.91, 20.07], [-2.03, 2.19, 21.48], [2.6, 5.85, 21.53], [-0.01, 7.68, 21.55], [0.73, 5.77, 21.67], [-1.86, 5.09, 23.06], [-2.57, 3.22, 23.19], [-0.0, 4.96, 23.19], [-4.59, 3.29, 23.26], [0.6, 5.93, 24.64], [-0.14, 2.31, 24.98], [2.5, 6.16, 24.39], [-1.95, 2.41, 24.88], [-1.34, 5.77, 46.74], [2.35, 4.1, 46.75], [-0.18, 2.97, 46.28], [-2.09, 2.22, 46.29], [1.19, 6.9, 46.27], [-0.17, 3.01, 44.23], [1.19, 6.86, 44.23], [-0.2, 3.0, 42.18], [-2.08, 2.21, 42.18], [1.23, 6.86, 42.17], [-1.44, 5.74, 42.0], [2.46, 4.11, 42.0], [-0.14, 3.01, 39.18], [1.16, 6.82, 39.18], [-1.5, 5.71, 39.01], [4.39, 4.92, 39.01], [2.51, 4.13, 38.99], [-1.49, 5.71, 36.96], [2.51, 4.13, 36.94], [-1.5, 5.72, 34.91], [-3.38, 4.93, 34.9], [2.52, 4.14, 34.89], [-0.15, 3.02, 34.73], [1.16, 6.83, 34.72], [-1.44, 5.73, 31.9], [2.46, 4.1, 31.9], [-0.1, 3.06, 30.75], [-1.87, 2.25, 31.32], [1.48, 6.9, 31.82], [-0.2, 2.94, 28.71], [1.11, 7.06, 29.81], [0.29, 2.86, 26.6], [-3.14, 2.36, 26.58], [0.61, 7.36, 27.91], [-1.54, 5.73, 27.41], [2.6, 4.28, 27.16], [-9.11, 5.77, 46.74], [-5.42, 4.1, 46.75], [-2.78, 8.41, 46.28], [-4.68, 7.66, 46.29], [-6.58, 6.9, 46.27], [-2.76, 8.44, 44.23], [-6.59, 6.86, 44.23], [-2.79, 8.44, 42.18], [-4.67, 7.65, 42.18], [-6.55, 6.86, 42.17], [-9.21, 5.74, 42.0], [-5.31, 4.11, 42.0], [-2.74, 8.45, 39.18], [-6.61, 6.82, 39.18], [-9.28, 5.71, 39.01], [-3.38, 4.92, 39.01], [-5.26, 4.13, 38.99], [-9.26, 5.71, 36.96], [-5.27, 4.13, 36.94], [-9.27, 5.72, 34.91], [4.4, 4.93, 34.9], [-5.25, 4.14, 34.89], [-2.74, 8.46, 34.73], [-6.61, 6.83, 34.72], [-9.21, 5.73, 31.9], [-5.32, 4.1, 31.9], [-2.8, 8.39, 31.81], [-4.69, 7.61, 31.87], [-6.56, 6.83, 31.88], [-2.94, 8.3, 29.76], [-6.62, 6.96, 29.84], [-3.01, 8.28, 27.75], [-4.92, 7.68, 27.53], [-6.84, 7.09, 27.85], [-9.26, 5.6, 27.73], [-5.87, 4.36, 27.22]], "relaxed_positions_A": [[-4.48, 8.48, 7.01], [-5.3, 10.18, 7.33], [-2.81, 8.73, 7.42], [-7.2, 4.91, 7.27], [-2.01, 7.62, 8.64], [-2.6, 5.86, 8.74], [-5.19, 7.66, 8.69], [-4.46, 5.79, 8.85], [-7.05, 5.09, 10.27], [-2.6, 8.63, 10.4], [-5.19, 5.02, 10.38], [-4.63, 8.68, 10.45], [-4.62, 5.97, 11.87], [-0.0, 7.74, 11.97], [-2.59, 5.89, 11.97], [-1.86, 7.8, 12.06], [-4.45, 8.52, 13.48], [-5.18, 10.43, 13.57], [-2.59, 8.58, 13.58], [-7.21, 4.91, 13.67], [-2.03, 7.63, 15.08], [-2.59, 5.86, 15.18], [-5.18, 7.71, 15.18], [-4.45, 5.8, 15.27], [-7.04, 5.08, 16.69], [-2.59, 8.61, 16.78], [-5.18, 5.02, 16.79], [-4.62, 8.69, 16.88], [-4.62, 5.97, 18.29], [-0.0, 7.74, 18.39], [-2.59, 5.89, 18.39], [-1.86, 7.8, 18.48], [-4.45, 8.52, 19.9], [-5.17, 10.43, 20.0], [-2.59, 8.58, 20.0], [-7.21, 4.91, 20.08], [-2.04, 7.65, 21.5], [-2.6, 5.87, 21.55], [-5.18, 7.73, 21.63], [-4.46, 5.82, 21.68], [-7.04, 5.11, 23.11], [-2.58, 8.68, 23.28], [-5.19, 5.04, 23.2], [-4.59, 8.72, 23.4], [-4.6, 5.96, 24.7], [-0.11, 7.59, 24.53], [-2.7, 6.18, 24.49], [-1.8, 7.82, 24.9], [0.71, 3.04, 7.01], [-0.12, 4.74, 7.33], [2.37, 3.3, 7.42], [3.16, 4.91, 7.27], [-7.19, 7.62, 8.64], [-7.78, 5.86, 8.74], [-0.0, 2.22, 8.69], [-9.64, 5.79, 8.85], [3.31, 5.09, 10.27], [2.59, 3.19, 10.4], [-5.19, 10.46, 10.38], [0.55, 3.24, 10.45], [-9.8, 5.97, 11.87], [-5.18, 7.74, 11.97], [-7.77, 5.89, 11.97], [-7.04, 7.8, 12.06], [0.73, 3.08, 13.48], [0.0, 4.99, 13.57], [2.59, 3.14, 13.58], [3.15, 4.91, 13.67], [-7.21, 7.63, 15.08], [-7.77, 5.86, 15.18], [0.0, 2.27, 15.18], [-9.63, 5.8, 15.27], [3.32, 5.08, 16.69], [2.6, 3.17, 16.78], [-5.18, 10.46, 16.79], [0.56, 3.25, 16.88], [-9.8, 5.97, 18.29], [-5.18, 7.74, 18.39], [-7.77, 5.89, 18.39], [-7.04, 7.8, 18.48], [0.73, 3.08, 19.9], [0.0, 4.97, 19.98], [2.59, 3.13, 19.99], [3.16, 4.9, 20.06], [-7.21, 7.64, 21.5], [-7.77, 5.87, 21.57], [0.02, 2.26, 21.66], [-9.63, 5.78, 21.71], [3.34, 5.06, 23.04], [2.55, 3.21, 23.24], [-5.17, 10.49, 23.27], [0.53, 3.21, 23.42], [0.51, 0.56, 24.77], [-5.34, 7.64, 24.74], [-7.94, 6.19, 24.56], [-7.08, 7.85, 24.88], [-4.48, 3.04, 7.01], [-5.3, 4.74, 7.33], [-2.81, 3.3, 7.42], [-2.02, 4.91, 7.27], [-2.01, 2.18, 8.64], [2.58, 5.86, 8.74], [-0.0, 7.66, 8.69], [0.72, 5.79, 8.85], [-1.87, 5.09, 10.27], [-2.6, 3.19, 10.4], [-0.01, 5.02, 10.38], [-4.63, 3.24, 10.45], [0.56, 5.97, 11.87], [-0.0, 2.3, 11.97], [2.6, 5.89, 11.97], [-1.86, 2.36, 12.06], [-4.45, 3.08, 13.48], [-5.18, 4.99, 13.57], [-2.59, 3.14, 13.58], [-2.03, 4.91, 13.67], [-2.03, 2.19, 15.08], [2.59, 5.86, 15.18], [0.0, 7.71, 15.18], [0.73, 5.8, 15.27], [-1.86, 5.08, 16.69], [-2.59, 3.17, 16.78], [-0.0, 5.02, 16.79], [-4.62, 3.25, 16.88], [0.56, 5.97, 18.29], [-0.0, 2.3, 18.39], [2.6, 5.89, 18.39], [-1.86, 2.36, 18.48], [-4.45, 3.08, 19.9], [-5.18, 4.99, 19.99], [-2.59, 3.14, 19.99], [-2.03, 4.91, 20.07], [-2.03, 2.19, 21.48], [2.6, 5.85, 21.54], [-0.0, 7.67, 21.56], [0.73, 5.77, 21.67], [-1.86, 5.08, 23.06], [-2.57, 3.21, 23.2], [-0.0, 4.96, 23.2], [-4.59, 3.28, 23.26], [0.59, 5.93, 24.65], [-0.14, 2.31, 25.0], [2.51, 6.14, 24.41], [-1.95, 2.41, 24.88], [-1.33, 5.78, 46.71], [2.36, 4.12, 46.72], [-0.18, 2.99, 46.25], [-2.08, 2.23, 46.26], [1.2, 6.92, 46.24], [-0.16, 3.02, 44.2], [1.19, 6.87, 44.2], [-0.2, 3.01, 42.15], [-2.08, 2.22, 42.15], [1.23, 6.87, 42.14], [-1.44, 5.75, 41.97], [2.46, 4.13, 41.97], [-0.14, 3.03, 39.15], [1.16, 6.84, 39.15], [-1.5, 5.72, 38.98], [4.4, 4.93, 38.98], [2.52, 4.14, 38.97], [-1.49, 5.73, 36.93], [2.51, 4.14, 36.92], [-1.49, 5.73, 34.88], [-3.37, 4.94, 34.87], [2.52, 4.15, 34.87], [-0.14, 3.03, 34.7], [1.17, 6.85, 34.69], [-1.44, 5.74, 31.87], [2.46, 4.12, 31.87], [-0.08, 3.06, 30.78], [-1.86, 2.26, 31.33], [1.49, 6.91, 31.82], [-0.22, 2.93, 28.72], [1.13, 7.08, 29.79], [0.3, 2.86, 26.61], [-3.12, 2.38, 26.58], [0.61, 7.37, 27.9], [-1.53, 5.73, 27.45], [2.59, 4.28, 27.19], [-9.11, 5.78, 46.71], [-5.42, 4.12, 46.72], [-2.77, 8.43, 46.25], [-4.68, 7.67, 46.26], [-6.58, 6.92, 46.24], [-2.76, 8.46, 44.2], [-6.58, 6.87, 44.2], [-2.79, 8.45, 42.15], [-4.67, 7.66, 42.15], [-6.54, 6.87, 42.14], [-9.21, 5.75, 41.97], [-5.31, 4.13, 41.97], [-2.73, 8.46, 39.15], [-6.61, 6.84, 39.15], [-9.27, 5.72, 38.98], [-3.38, 4.93, 38.98], [-5.26, 4.14, 38.97], [-9.26, 5.73, 36.93], [-5.26, 4.14, 36.92], [-9.27, 5.73, 34.88], [4.4, 4.94, 34.87], [-5.25, 4.15, 34.87], [-2.73, 8.47, 34.7], [-6.6, 6.85, 34.69], [-9.21, 5.74, 31.87], [-5.31, 4.12, 31.87], [-2.79, 8.4, 31.8], [-4.68, 7.63, 31.86], [-6.56, 6.84, 31.88], [-2.93, 8.31, 29.76], [-6.61, 6.97, 29.84], [-3.01, 8.29, 27.74], [-4.91, 7.68, 27.55], [-6.83, 7.08, 27.85], [-9.27, 5.62, 27.74], [-5.87, 4.36, 27.23]], "largest_force_eV_per_A": 0.032}, "notes_on_the_results": {"warnings": ["The joined cell has rearranged, moving an atom of Ag in CsAgO by 1.5 Å, and another search could end elsewhere.", "The crystals have begun to react or mix, and the values include that. These atoms have lost at least half of their shortest bonds to their own crystal, and are bonded to the other: 1 O of CsAgO (from Ag to Ge) and 1 Ag of CsAgO (from O to N)."]}, "run_times": ["structure search with the learned potential PET-MAD and D3 (216 atoms): 482 s on 16 vCPUs (AMD EPYC).", "r²SCAN+rVV10 potentials and edges of a bulk crystal in our DFT code, 2 runs (12 to 16 atoms): 8 to 10 s each on 16 vCPUs (AMD EPYC).", "HSE06 band edges of a bulk crystal in our DFT code, 2 runs (12 to 16 atoms): 16 to 19 s each on 16 vCPUs (AMD EPYC).", "r²SCAN+rVV10 relaxation of a slab in our DFT code, 5 runs (72 to 216 atoms): 80 to 854 s each on 16 vCPUs (Intel Xeon).", "r²SCAN+rVV10 single point of a slab in our DFT code, 5 runs (72 to 216 atoms): 64 to 341 s each on 16 vCPUs (AMD EPYC, Intel Xeon)."]}